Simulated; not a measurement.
{"formula": "La2ZrTe5", "space_group": "Pnma", "property": "effective masses", "method": {"name": "r²SCAN+rVV10 without spin–orbit coupling or phonons, as the bare bands' conductivity masses, averaged over each edge's carriers at 300 K", "program": "The DFT code and BoltzTraP2 26.3.1", "known_error": "In our tests against HSE06 with spin–orbit coupling, r²SCAN's mean masses were 8% off for the electrons of 12 semiconductors and 13% off for the holes of nine, which were mostly too light."}, "notes": ["A carrier's mass is the harmonic mean over directions.", "The distance to the next band is the least at one k-point, among the states within 0.1 eV of the edge.", "Spin–orbit coupling on its heavy atoms can change the masses markedly.", "The remaining notes are on the crystal's structure and ground state.", "Without spin–orbit coupling, a narrow gap in r²SCAN+rVV10 of a compound of Sb, Te, Hg or Tl can be too wide as well as too narrow.", "With spin–orbit coupling a gap in r²SCAN+rVV10 is usually too narrow, so it needn't be nearer the real one than the gap without."], "caution": "The crystal's structure or ground state is in some doubt; see the notes after the results.", "values": {"electron_mass_mₑ": 0.87, "electron_masses_by_direction_mₑ": {"along b": 0.58, "along c": 0.99, "along a": 1.4}, "electron_density_of_states_mass_mₑ": 0.86, "effective_density_of_conduction_states_at_300_K_per_cm3": 2e+19, "conduction_bottom_at": "Γ", "distance_to_the_next_conduction_band_eV": 0.13, "hole_mass_mₑ": 0.41, "hole_masses_by_direction_mₑ": {"along c": 0.3, "along b": 0.37, "along a": 0.82}, "hole_density_of_states_mass_mₑ": 0.41, "effective_density_of_valence_states_at_300_K_per_cm3": 6.6e+18, "valence_top_at": "Γ", "distance_to_the_next_valence_band_eV": 0.17}, "structure": {"cell": {"a": 12.995, "b": 9.121, "c": 8.312}, "sites": [["La", "8d", 0.1748, 0.0032, 0.0485], ["Zr", "4c", 0.4916, 0.25, 0.0789], ["Te", "4c", 0.2096, 0.25, 0.3327], ["Te", "4c", 0.3134, 0.25, 0.8494], ["Te", "4c", 0.4941, 0.25, 0.4462], ["Te", "8d", 0.0788, 0.0388, 0.6727]], "relaxed_in": "r²SCAN+rVV10", "starting_structure": "a guess, made by putting other elements into another crystal's structure, and relaxing or resizing it with learned potentials"}, "ground_state": {"method": "r²SCAN+rVV10", "program": "dft", "energy_above_hull_meV_per_atom": 0, "magnetic_order": "none"}, "notes_on_the_results": {"notes": ["The remaining notes are on the crystal's structure and ground state.", "The ground state's band edges weren't searched for again with spin–orbit coupling, so its gap with that may be too wide."]}, "run_times": {"this_property": ["r²SCAN+rVV10 single point with band energies, 6 runs (32 atoms, 24 k-points): from 30 s (bands at 20 k-points) to 2.6 min (bands at 320 k-points) on 16 vCPUs (AMD EPYC), summing to 11 min.", "BoltzTraP2, band interpolation and Boltzmann transport (32 atoms, 9 bands, 353 irreducible k-points): 9 s on 4 vCPUs (AMD EPYC).", "Together these used 2.9 vCPU-hours."]}}